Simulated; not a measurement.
{"property": "how strain changes a point defect's energies", "host": "In0.5Ga0.5As ordered in (001) planes", "formula": "InGaAs2", "defect": "S on a site of As", "symbol": "S_As", "method": "Plane-wave PAW DFT, in a supercell of 256 sites with one k-point away from Γ, Gaussian smearing of 0.01 eV and no symmetry, at 0 K and without vibrations, dispersion or spin–orbit coupling. Each charge starts from its own lowest site, structure and spin, which a search of many sites, rebonded shapes and random moves had found in r²SCAN and HSE06, without strain and with an older build. HSE06 relaxed the atoms to 0.005 eV/Å without strain, and to 0.01 at each strain of the series. DD-r²SCAN and r²SCAN each moved the atoms again, without strain. Each method has its own lattice and elastic constants, and its cutoff's middle is 390 eV in HSE06, 450 eV in DD-r²SCAN and 450 eV in r²SCAN. DD-r²SCAN is a dielectric-dependent global hybrid on r²SCAN, whose 8.0% of exact exchange is the inverse of r²SCAN's optical permittivity. Each relaxed cell was searched for lower electronic states. A strained one starts from the unstrained structure and magnetic order, so another form may come lower under strain. Dipoles come from the stress less the perfect supercell's, averaged over the defect's own symmetry. Charged formation energies have Kumagai and Oba's correction, with r²SCAN's static permittivity and its slope in the strain. Their dipoles take the band edge's own slope, in place of the program's estimated offset.", "known_error": "Against measurements, and as a share of their mean size, HSE06 missed the volumes of 12 dopants in Si, Ge, GaAs and diamond by 20% on average, the pressure shifts of 16 levels in Si, Ge, GaAs and InP by 19%, and the traceless dipoles of 6 defects in Si and diamond by 26%, with every clear sign right. Most of those levels' shifts are largely the band's own. No other host was checked, and so no oxide or nitride.", "definitions": "Strain and stress are positive in tension. The conventional cell's a lies along x and its b in the plane of x and y, and tensors are listed as xx, yy, zz, yz, xz and xy. The elastic dipole is minus the formation energy's slope in the strain, with the atoms' chemical potentials fixed. The relaxation volume is that energy's slope in the pressure, where 1 Å³ is 6.24 meV/GPa. It's the crystal's change of volume at a fixed number of sites. An atom's listed neighbours are only its nearest, and may leave out bonds that are over about a tenth longer. This ordered cell's [1 0 0] is zinc blende's [1 1 0]. A charged defect's values depend on where its electrons go, and have the Fermi level tied to the valence band's top unless they name the conduction band. Where a strain splits either edge, dipoles and slopes take its mean, while the series takes the highest valence state and the lowest conduction one. Under biaxial strain the crystal is a film on the named plane with a free face, and under uniaxial stress a bar along the named direction with free sides, both by linear elasticity. Slopes are for the printed orientation under each equivalent plane or direction. The series takes at each sign the one that lowers the energy most, as if the defect could turn. The values hold only for the printed form and its copies under the host's symmetry. Any form on an unlike site or along an unlike bond wasn't strained, though it can lie close in energy and have slopes of the other sign.", "notes": [], "host_crystal": {"space_group": "P-4m2", "a_b_c_Å": {"HSE06": [4.16, 4.16, 5.926], "DD-r²SCAN": [4.144, 4.144, 5.91], "r²SCAN": [4.153, 4.153, 5.922]}, "volume_per_atom_Å3": {"HSE06": 25.64, "DD-r²SCAN": 25.38, "r²SCAN": 25.54}, "bulk_modulus_GPa": {"HSE06": 64, "DD-r²SCAN": 66, "r²SCAN": 64}, "elastic_constants_in_HSE06_GPa": {"C11": 119, "C12": 24, "C13": 47, "C33": 100, "C44": 47, "C66": 25}, "band_gap_eV": {"HSE06": 0.61, "DD-r²SCAN": 0.67, "r²SCAN": 0.3}, "gap_under_pressure_meV_per_GPa": {"HSE06": 103.9, "DD-r²SCAN": 99.5, "r²SCAN": 96.0}, "dipole_to_add_per_unit_charge_for_the_conduction_band_in_HSE06_eV": [5.9, 5.9, 8.3, 0.0, 0.0, 0.0]}, "states": [{"charge": 1, "net_spin_μB": 0, "structure_in_HSE06": {"point_group_within_0.04_Å": "mm2", "in_words": "One S has 2 Ga at 2.53 Å and 2 In at 2.65 Å, and lies on a site of As, which in the perfect crystal has 4 neighbours at a mean 2.56 Å.", "nearest_atoms_Å": ["S 0.00 0.00 0.00", "Ga 2.12 0.00 1.39", "Ga -2.12 0.00 1.39", "In 0.00 -2.10 -1.62", "In 0.00 2.10 -1.62"]}, "Bader_charges_and_volumes_in_HSE06": "S -1.00 e and 30.0 Å³; the perfect host's As -0.83 e and 31.3 Å³; the perfect host's Ga +0.83 e and 17.1 Å³; the perfect host's In +0.84 e and 22.9 Å³", "elastic_dipole_eV": {"HSE06": [0.7, -0.3, -2.5, 0.0, 0.0, 0.0], "DD-r²SCAN": [0.8, -0.3, -2.5, 0.0, 0.0, 0.0], "r²SCAN": [0.8, -0.3, -2.4, 0.0, 0.0, 0.0]}, "relaxation_volume_Å3": {"HSE06": -1.7, "DD-r²SCAN": -1.6, "r²SCAN": -1.4}, "relaxation_volume_with_the_Fermi_level_at_the_conduction_band_Å3": {"HSE06": 14.9, "DD-r²SCAN": 14.3, "r²SCAN": 14.0}, "slopes_of_the_formation_energy": {"meV_per_%_of_biaxial_strain": {"(0 0 1)": {"HSE06": -28, "DD-r²SCAN": -29, "r²SCAN": -29}}, "meV_per_%_of_strain_under_uniaxial_stress": {"[1 0 0]": {"HSE06": -19, "DD-r²SCAN": -20, "r²SCAN": -20}, "[0 1 0]": {"HSE06": -8, "DD-r²SCAN": -9, "r²SCAN": -9}}}}], "agreement_of_the_methods": "Each of the defect's volumes and slopes has 3 methods. Of the 5 that aren't close to zero, they agree on every sign, and their range is a median 5% of the largest size.", "series_in_HSE06": {"hydrostatic_pressure": {"volume_change_%": [-1.5, 0.0, 1.5], "pressure_GPa": [1.0, 0.0, -0.92], "band_gap_eV": [0.708, 0.608, 0.509], "charge_+1": {"change_in_formation_energy_meV": [-11, 0, 10], "the_same_at_the_conduction_band_meV": [89, 0, -89], "mean_distance_from_S_to_its_2_nearest_Ga_Å": [2.512, 2.529, 2.547]}}, "biaxial_strain_on_(0 0 1)": {"strain_%": [-2.0, -1.0, 0.0, 1.0, 2.0], "stress_GPa": [-2.12, -1.02, 0.0, 0.96, 1.85], "volume_change_per_unit_strain": 1.05, "band_gap_eV": [0.675, 0.645, 0.608, 0.566, 0.484], "rise_of_the_valence_top_beyond_its_mean_slope_meV": [7, 2, 0, 1, 41], "what_spin–orbit_coupling_would_add_to_that_rise_meV": [1, 0, 0, 0, -10], "charge_+1": {"change_in_formation_energy_meV": [54, 27, 0, -28, -21], "the_same_at_the_conduction_band_meV": [122, 64, 0, -70, -145], "mean_distance_from_S_to_its_2_nearest_Ga_Å": [2.496, 2.513, 2.529, 2.546, 2.565]}}, "uniaxial_stress_along_[1 0 0]_unless_another_is_named": {"strain_%": [-1.0, 0.0, 1.0], "stress_GPa": [-0.99, 0.0, 0.95], "volume_change_per_unit_strain": 0.52, "band_gap_eV": [0.587, 0.608, 0.552], "rise_of_the_valence_top_beyond_its_mean_slope_meV": [39, 0, 36], "what_spin–orbit_coupling_would_add_to_that_rise_meV": [-29, 0, -25], "charge_+1": {"direction": ["[0 1 0]", null, "[1 0 0]"], "change_in_formation_energy_meV": [47, 0, 16], "the_same_at_the_conduction_band_meV": [26, 0, -40], "mean_distance_from_S_to_its_2_nearest_Ga_Å": [2.53, 2.529, 2.548]}}}, "run_times": ["HSE06 relaxation and search for lower states of the perfect supercell, in the DFT code (256 atoms): 104 s on one H200.", "HSE06 relaxation and search for lower states, in the DFT code (256 atoms): 109 s on one H100.", "HSE06 relaxations and searches for lower states under strain of the perfect supercell, in the DFT code, 4 runs (256 atoms): 194 to 353 s each on one H200.", "HSE06 relaxations and searches for lower states under strain, in the DFT code (256 atoms): 817 s on one H100.", "DD-r²SCAN relaxation and search for lower states of the perfect supercell, in the DFT code (256 atoms): 133 s on one H200.", "DD-r²SCAN relaxation and search for lower states, in the DFT code (256 atoms): 144 s on one H100.", "r²SCAN relaxation and search for lower states of the perfect supercell, in the DFT code (256 atoms): 312 s on 32 vCPUs (AMD EPYC).", "r²SCAN relaxation and search for lower states, in the DFT code (256 atoms): 566 s on 32 vCPUs (AMD EPYC 9755)."]}